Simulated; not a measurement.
{"material": "amorphous Al₅₀Si₂₉La₂₁ oxide", "family": "silicate, aluminate and oxynitride glasses", "design": {"Al": 50, "Mg": 0, "Sr": 0, "La": 21, "Y": 0, "Sc": 0, "Ta": 0, "Ti": 0, "nitrogen": 0}, "nominal_atomic_percent": {"Al": 18.9, "Si": 10.96, "La": 7.94, "O": 62.19}, "method": "One small cell of this glass, which a learned potential quenched from the melt. r²SCAN in the DFT code relaxed the atoms without spin, in a cell whose volume the potential had set, and HSE06 was run on the result. A gap lies between a cell's highest filled and lowest empty levels at Γ, so tail and defect states count. The formation energy is from the elements' crystals and O₂ and N₂ molecules, with no correction. The quench is many orders of magnitude faster than any real melt's, and the glass has no hydrogen or pores, so a deposited film may be denser or lighter. This composition may crystallise or unmix when it is really melted.", "check_against_measurements": "None of these values has been checked against measurements.", "atoms_in_the_cell": {"Al": 16, "La": 6, "O": 51, "Si": 9}, "shows_crystalline_order": false, "formation_energy_ev_per_atom": -3.203, "r2scan_gap_ev": 4.452, "hse06_gap_ev": 5.635, "relaxation": {"converged": true, "steps": 6, "energy_change_ev": -0.088, "largest_force_left_ev_per_angstrom": 0.044}, "structure_from_the_learned_potential": {"cubic_cell_side_angstrom": 10.323, "positions_angstrom": {"Al": [[1.942, 5.857, 8.744], [1.221, 8.365, 0.067], [9.599, 6.199, 10.233], [8.165, 8.8, 7.452], [4.386, 9.832, 8.319], [0.412, 7.272, 4.484], [6.605, 4.612, 0.33], [4.141, 8.038, 3.464], [6.106, 4.485, 5.62], [8.344, 9.125, 0.192], [9.702, 1.132, 6.537], [9.456, 9.641, 4.519], [0.919, 2.183, 3.823], [0.183, 4.978, 2.616], [4.802, 2.181, 1.688], [5.37, 7.64, 0.361]], "La": [[2.482, 0.074, 5.373], [9.755, 2.728, 0.505], [3.314, 5.251, 1.167], [7.483, 6.905, 2.732], [4.32, 2.862, 8.511], [6.496, 0.859, 5.735]], "O": [[8.539, 0.292, 1.173], [1.167, 9.284, 8.923], [8.927, 9.883, 6.25], [8.187, 9.643, 8.91], [3.146, 7.524, 4.838], [10.1, 1.274, 4.821], [1.122, 6.248, 3.255], [6.705, 8.679, 6.455], [8.878, 4.867, 3.318], [6.939, 6.01, 5.228], [6.641, 4.427, 2.196], [6.33, 3.73, 7.219], [5.741, 8.011, 4.22], [8.354, 2.394, 2.548], [5.198, 3.275, 0.337], [4.711, 8.73, 9.559], [2.476, 6.534, 7.281], [8.376, 2.04, 7.205], [1.898, 9.262, 1.329], [9.772, 7.936, 0.343], [6.948, 8.296, 0.915], [7.026, 3.317, 4.622], [6.123, 1.202, 2.256], [0.928, 0.997, 7.257], [7.953, 0.034, 3.763], [0.066, 6.308, 5.904], [3.669, 8.952, 6.916], [7.681, 3.486, 9.45], [4.41, 4.238, 5.33], [3.087, 0.742, 8.552], [0.227, 5.061, 0.851], [3.669, 9.685, 3.24], [5.456, 0.785, 7.718], [0.868, 1.497, 9.831], [9.13, 7.948, 3.9], [4.973, 6.715, 6.565], [1.658, 0.823, 3.068], [8.519, 7.13, 7.625], [0.796, 8.99, 4.815], [2.768, 4.407, 9.271], [4.464, 7.261, 1.934], [5.384, 5.884, 10.314], [2.094, 6.862, 10.177], [4.423, 1.617, 5.009], [3.978, 3.252, 2.883], [0.131, 5.843, 8.623], [3.549, 1.087, 1.188], [2.173, 2.78, 4.896], [8.032, 5.717, 0.434], [0.618, 3.299, 2.577], [8.826, 4.543, 7.168]], "Si": [[7.837, 3.455, 7.82], [9.552, 5.998, 7.205], [3.485, 7.381, 6.427], [1.477, 0.512, 8.731], [7.696, 3.747, 3.218], [6.162, 7.38, 5.675], [2.711, 0.067, 2.089], [3.743, 3.024, 4.499], [7.67, 0.866, 2.406]]}}, "structure_relaxed_by_dft": {"cubic_cell_side_angstrom": 10.323, "positions_angstrom": {"Al": [[1.938, 5.866, 8.76], [1.203, 8.357, 0.069], [9.568, 6.194, 10.214], [8.178, 8.816, 7.468], [4.392, 9.823, 8.331], [0.39, 7.259, 4.472], [6.598, 4.626, 0.316], [4.129, 8.038, 3.474], [6.134, 4.485, 5.623], [8.326, 9.125, 0.191], [9.723, 1.15, 6.533], [9.418, 9.609, 4.52], [0.96, 2.213, 3.821], [0.176, 4.989, 2.595], [4.815, 2.167, 1.684], [5.359, 7.651, 0.372]], "La": [[2.458, 0.056, 5.339], [9.789, 2.714, 0.495], [3.346, 5.222, 1.159], [7.438, 6.889, 2.72], [4.281, 2.829, 8.528], [6.506, 0.871, 5.786]], "O": [[8.564, 0.288, 1.171], [1.154, 9.268, 8.916], [8.927, 9.908, 6.255], [8.16, 9.665, 8.919], [3.112, 7.556, 4.855], [10.147, 1.31, 4.832], [1.1, 6.275, 3.216], [6.715, 8.67, 6.478], [8.877, 4.872, 3.304], [6.952, 6.019, 5.276], [6.64, 4.396, 2.175], [6.316, 3.671, 7.206], [5.726, 7.992, 4.241], [8.389, 2.398, 2.534], [5.162, 3.289, 0.327], [4.695, 8.715, 9.562], [2.465, 6.572, 7.303], [8.41, 2.055, 7.246], [1.892, 9.274, 1.312], [9.754, 7.928, 0.325], [6.937, 8.306, 0.939], [7.043, 3.323, 4.607], [6.148, 1.203, 2.238], [0.945, 0.979, 7.254], [7.965, 0.062, 3.766], [0.053, 6.278, 5.888], [3.682, 8.98, 6.902], [7.673, 3.495, 9.452], [4.445, 4.238, 5.306], [3.091, 0.731, 8.567], [0.173, 5.037, 0.834], [3.658, 9.682, 3.221], [5.474, 0.781, 7.756], [0.89, 1.487, 9.824], [9.08, 7.922, 3.915], [4.956, 6.728, 6.572], [1.682, 0.856, 3.041], [8.567, 7.161, 7.668], [0.756, 8.981, 4.794], [2.747, 4.401, 9.277], [4.469, 7.235, 1.957], [5.362, 5.89, 10.319], [2.074, 6.849, 10.201], [4.462, 1.601, 5.023], [4.0, 3.223, 2.886], [0.128, 5.803, 8.616], [3.577, 1.074, 1.154], [2.222, 2.776, 4.903], [7.989, 5.758, 0.407], [0.675, 3.331, 2.572], [8.77, 4.574, 7.169]], "Si": [[7.82, 3.457, 7.833], [9.554, 6.002, 7.204], [3.479, 7.406, 6.44], [1.483, 0.49, 8.724], [7.711, 3.742, 3.198], [6.155, 7.381, 5.695], [2.715, 0.07, 2.068], [3.789, 3.003, 4.5], [7.693, 0.875, 2.397]]}}, "run_times": ["a learned potential's quench at 7 K/ps in LAMMPS, 4 melts to a run, 4 runs (402 atoms): 4,050 to 4,095 s each on 4 vCPUs (AMD EPYC).", "a learned potential's quench of 6 small cells in LAMMPS (82 atoms): 236 s on 4 vCPUs (AMD EPYC).", "r²SCAN relaxation, 6 runs (82 atoms): 30 to 54 s each on 16 vCPUs (Intel Xeon).", "r²SCAN single point, 6 runs (82 atoms): 5 to 12 s each on 16 vCPUs (AMD EPYC, Intel Xeon).", "HSE06 single point, 6 runs (82 atoms): 12 to 36 s each on 16 vCPUs (AMD EPYC, Intel Xeon)."]}